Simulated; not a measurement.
{"material": "C2/m As₂Te₃(100) on P6₃mc ZnO(10-10)", "family": "junctions of semiconductors and insulators", "design": {"substrate": "ZnO", "film": "As2Te3", "fit": 1}, "method": "One abrupt interface between two stoichiometric slabs in vacuum, at 0 K, with the film strained to the substrate. Indices are on the axes of each space group's standard setting. Each crystal was relaxed beforehand in r²SCAN+rVV10 in VASP. The learned potential PET-MAD ranked its faces and endings, and with D3 chose the arrangement, and but for magnetic metals and some other magnets set the film's thinning and inner displacements and each slab's far face, which DFT holds as they are. r²SCAN+rVV10 in our DFT code (PAW, 480 eV, dipole correction) relaxed up to 6 Å on each side of the interface, and the same atoms of each slab alone, for up to three pairs of endings. The values are those of the pair with the highest work of separation less the cost of its two cuts, which is the potential's less what the bare slabs gain in DFT. Band edges are those of the unstrained bulk crystals in HSE06, plus any spin–orbit shift from r²SCAN in VASP, lined up by the atoms' potentials in each slab's middle, and followed to the interface along any field there.", "check_against_measurements": {"summary": "The valence offsets were compared with published measurements on 103 pairs, whatever face was measured, and the conduction offsets on 40, many of them derived from measured gaps. They were 0.91 and 0.93 eV off (root mean square). Half of the valence offsets were within 0.38 eV, but 19 missed by over 1 eV, and the worst by 3.9 eV. Sorted afterwards, those with a face that is said to be made neutral by a partly filled plane, or with a warning of a field, did no better than predicting no change, and those with a gap of over 6 eV were about 1.2 eV off. The work and the dipole are unchecked. About a fifth of the library was added after this comparison: most of its magnets, ordered alloys and semimetals, every crystal of over 24 atoms, and those with Pr, Nd or a noble gas.", "properties": {"valence offset": {"bar": "missed, with a mean error in a change of 0.92 eV, against a bar of 0.35 and 1.76 for predicting no change", "least_change_taken_as_resolved": "0.95 eV"}, "conduction offset": {"bar": "missed, with a mean error in a change of 0.70 eV, against a bar of 0.35 and 1.42 for predicting no change", "least_change_taken_as_resolved": "0.95 eV"}}}, "known_limit": "Our DFT code often warns that a k-mesh, which is shifted off Γ, lacks the crystal's symmetry. For 107 bulk crystals with that warning, the HSE06 gaps were within 0.1 eV of VASP's. Its effect on the slabs is untested.", "warnings": ["Spin–orbit coupling may close or invert As₂Te₃'s gap, which these edges don't allow for, so they may be out by a few tenths of an eV.", "Nothing tests how far the two crystals would react in time, or whether this interface could be grown. Other faces, endings or oxygen contents can give very different values."], "substrate": {"formula": "ZnO", "space_group": "P6_3mc", "lattice_lengths_A": [3.232, 3.232, 5.202], "face": "(10-10)", "cells_in_the_ending": 1, "outer_planes_before_relaxing": "ZnO, ZnO at 0.9 Å, ZnO at 2.8 Å", "on_the_relaxed_bare_face": "each element's outermost atom lies at a depth of 0.0 Å for O and 0.3 Å for Zn", "hse06_gap_eV": 2.52, "r2scan_rvv10_gap_without_spin_orbit_coupling_eV": 1.19, "spin_orbit_coupling_included": true, "bare_ionisation_energy_eV": 7.07, "bare_electron_affinity_eV": 4.55}, "film": {"formula": "As2Te3", "space_group": "C2/m", "lattice_lengths_A": [14.653, 4.022, 10.022], "face": "(100)", "cells_in_the_ending": 1, "outer_planes_before_relaxing": "Te, AsTe at 1.3 Å, AsTe at 2.6 Å", "on_the_relaxed_bare_face": "each element's outermost atom lies at a depth of 0.0 Å for Te and 1.2 Å for As", "note": "The lattice lengths are the unstrained crystal's, and the bare levels the strained film's.", "hse06_gap_eV": 0.67, "r2scan_rvv10_gap_without_spin_orbit_coupling_eV": 0.57, "spin_orbit_coupling_included": true, "bare_ionisation_energy_eV": 4.92, "bare_electron_affinity_eV": 4.26}, "fit": "2 cells of As₂Te₃(100) on 5 of ZnO(10-10), with [010] along [2-423], in 84.1 Å² and 240 atoms; the film is strained by +3.4% and +0.9% in the plane and −0.8% along its normal", "values": {"valence_offset_eV": 1.5, "conduction_offset_eV": -0.36, "work_of_separation_J_per_m2": 0.37, "shortest_distance_across_A": 2.74, "interface_dipole_eV": -0.65, "alignment": "straddling (type I), with the lower conduction edge in As₂Te₃ and the higher valence edge in As₂Te₃"}, "standard_errors": {}, "definitions": {"valence_offset_eV": "The film's valence edge less the substrate's.", "conduction_offset_eV": "The film's conduction edge less the substrate's.", "work_of_separation_J_per_m2": "The energy to part the interface into two relaxed slabs, with the film still strained.", "shortest_distance_across_A": "The shortest distance between an atom of the substrate and one of the film.", "interface_dipole_eV": "How far joining raises the film's levels against the substrate's, from where a common vacuum level puts them."}, "search": ["the learned potential PET-MAD, with D3's dispersion, relaxed 32 placings, and has a work of separation of 0.38 J/m² for this one", "ZnO ends, before relaxing and in one cell of its face, in ZnO, ZnO at 0.9 Å, ZnO at 2.8 Å", "As₂Te₃ ends, before relaxing and in one cell of its face, in Te, AsTe at 1.3 Å, AsTe at 2.6 Å"], "other_endings": [], "bonding": "shortest distance across 2.74 Å (Te–O, the film's atom first); contacts within 1.17 times their covalent radii and 0.7 Å of both atoms' shortest: Te–Zn 2.4 per nm² at 2.74–2.80 Å", "structure": {"cell_A": [[-6.464, 5.202, 0.0], [-3.232, -10.404, 0.0], [0.0, 0.0, 64.0]], "symbols": "Zn O Zn O Zn O Zn O Zn O Zn O Zn O Zn O Zn O Zn O Zn O Zn O Zn O Zn O Zn O Zn O Zn O Zn O Zn O Zn O Zn O Zn O Zn O Zn O Zn O Zn O Zn O Zn O Zn O Zn O Zn O Zn O Zn O Zn O Zn O Zn O Zn O Zn O Zn O Zn O Zn O Zn O Zn O Zn O Zn O Zn O Zn O Zn O Zn O Zn O Zn O Zn O Zn O Zn O Zn O Zn O Zn O Zn O Zn O Zn O Zn O Zn O Zn O Zn O Zn O Zn O Zn O Zn O Zn O Zn O Zn O Zn O Zn O Zn O Zn O Zn O Zn O Zn O Zn O Zn O Te As Te As Te Te As Te As Te Te As Te As Te Te As Te As Te Te As Te As Te Te As Te As Te Te As Te As Te Te As Te As Te Te As Te As Te Te As Te As Te Te As Te As Te Te As Te As Te Te As Te As Te Te As Te As Te Te As Te As Te Te As Te As Te", "substrate_atoms": 160, "positions_from_the_learned_potential_A": [[-4.86, -5.38, 7.13], [-4.85, -1.99, 6.81], [-3.23, -2.59, 7.61], [-3.24, -4.56, 7.74], [-3.23, -5.21, 9.64], [-3.23, -1.97, 9.57], [-4.85, -2.58, 10.49], [-4.85, -4.56, 10.52], [-4.85, -5.2, 12.37], [-4.85, -1.97, 12.37], [-3.23, -2.6, 13.3], [-3.23, -4.57, 13.3], [-3.23, -5.2, 15.17], [-3.23, -1.97, 15.17], [-4.85, -2.6, 16.1], [-4.85, -4.57, 16.1], [-4.85, -5.2, 17.97], [-4.85, -1.97, 17.97], [-3.23, -2.6, 18.9], [-3.23, -4.57, 18.9], [-3.23, -5.2, 20.77], [-3.23, -1.97, 20.77], [-4.85, -2.6, 21.7], [-4.85, -4.57, 21.7], [-4.85, -5.17, 23.59], [-4.83, -1.98, 23.58], [-6.46, -2.6, 24.45], [-6.47, -4.57, 24.52], [-3.22, -5.14, 26.51], [-3.19, -1.99, 26.38], [-4.84, -2.73, 26.98], [-4.87, -4.56, 27.31], [-4.86, -0.17, 7.13], [-4.85, 3.22, 6.81], [-6.47, -7.8, 7.61], [-3.24, 0.64, 7.74], [-3.23, -0.01, 9.64], [-6.47, -7.17, 9.57], [-4.85, 2.62, 10.49], [-4.85, 0.64, 10.52], [-4.85, 0.0, 12.37], [-4.85, 3.23, 12.37], [-6.46, -7.8, 13.3], [-3.23, 0.63, 13.3], [-3.23, 0.0, 15.17], [-6.46, -7.18, 15.17], [-4.85, 2.6, 16.1], [-4.85, 0.63, 16.1], [-4.85, 0.0, 17.97], [-4.85, 3.23, 17.97], [-6.46, -7.8, 18.9], [-3.23, 0.63, 18.9], [-3.23, 0.0, 20.77], [-6.46, -7.18, 20.77], [-4.85, 2.6, 21.7], [-4.85, 0.63, 21.7], [-4.85, -0.0, 23.57], [-4.86, 3.24, 23.55], [-6.48, 2.56, 24.43], [-6.48, 0.6, 24.49], [-3.22, -0.02, 26.35], [-6.46, -7.15, 26.29], [-4.84, 2.42, 26.95], [-4.86, 0.54, 27.15], [-8.09, -0.17, 7.13], [-1.62, -1.99, 6.81], [-6.47, 2.61, 7.61], [-6.47, 0.64, 7.74], [-6.47, -0.01, 9.64], [-6.47, 3.23, 9.57], [-1.62, -2.58, 10.49], [-1.62, -4.56, 10.52], [-1.62, -5.2, 12.37], [-1.62, -1.97, 12.37], [-6.46, 2.6, 13.3], [-6.46, 0.63, 13.3], [-6.46, 0.0, 15.17], [-6.46, 3.23, 15.17], [-1.62, -2.6, 16.1], [-1.62, -4.57, 16.1], [-1.62, -5.2, 17.97], [-1.62, -1.97, 17.97], [-6.46, 2.6, 18.9], [-6.46, 0.63, 18.9], [-6.46, 0.0, 20.77], [-6.46, 3.23, 20.77], [-1.62, -2.6, 21.7], [-1.62, -4.57, 21.7], [-1.64, -5.19, 23.57], [-1.62, -1.96, 23.56], [-3.2, -2.63, 24.48], [-3.23, -4.59, 24.54], [-6.55, 0.01, 26.43], [-6.45, 3.22, 26.29], [-1.58, -2.66, 27.28], [-1.62, -4.53, 27.34], [-1.62, -0.17, 7.13], [-4.85, -7.19, 6.81], [-3.23, -7.8, 7.61], [-3.24, -9.76, 7.74], [-6.47, 5.19, 9.64], [-3.23, -7.17, 9.57], [-4.85, -7.78, 10.49], [-1.62, 0.64, 10.52], [-1.62, 0.0, 12.37], [-4.85, -7.18, 12.37], [-3.23, -7.8, 13.3], [-3.23, -9.78, 13.3], [-3.23, -10.4, 15.17], [-3.23, -7.18, 15.17], [-4.85, -7.8, 16.1], [-1.62, 0.63, 16.1], [-1.62, 0.0, 17.97], [-4.85, -7.18, 17.97], [-3.23, -7.8, 18.9], [-3.23, -9.78, 18.9], [-3.23, -10.4, 20.77], [-3.23, -7.18, 20.77], [-4.85, -7.8, 21.7], [-1.62, 0.63, 21.7], [-1.6, 0.01, 23.56], [-4.84, -7.15, 23.56], [-3.23, 2.6, 24.4], [-3.22, 0.63, 24.46], [-9.67, -5.22, 26.37], [-3.21, -7.13, 26.37], [-4.84, -7.91, 26.95], [-1.62, 0.64, 27.21], [-8.09, -5.38, 7.13], [-8.08, -1.99, 6.81], [-6.47, -2.59, 7.61], [-6.47, -4.56, 7.74], [-6.47, -5.21, 9.64], [-6.47, -1.97, 9.57], [-8.08, -2.58, 10.49], [-8.08, -4.56, 10.52], [-8.08, -5.2, 12.37], [-8.08, -1.97, 12.37], [-6.46, -2.6, 13.3], [-6.46, -4.57, 13.3], [-6.46, -5.2, 15.17], [-6.46, -1.97, 15.17], [-8.08, -2.6, 16.1], [-8.08, -4.57, 16.1], [-8.08, -5.2, 17.97], [-8.08, -1.97, 17.97], [-6.46, -2.6, 18.9], [-6.46, -4.57, 18.9], [-6.46, -5.2, 20.77], [-6.46, -1.97, 20.77], [-8.08, -2.6, 21.7], [-8.08, -4.57, 21.7], [-8.07, -5.18, 23.58], [-8.07, -1.97, 23.56], [-3.23, -7.78, 24.45], [-3.23, -9.75, 24.49], [-6.47, -5.19, 26.46], [-6.49, -1.97, 26.37], [-8.09, -2.78, 27.02], [-8.1, -4.61, 27.3], [-5.22, 0.31, 57.19], [-6.0, 2.64, 55.99], [-5.68, -3.56, 55.83], [-6.3, -1.0, 54.69], [-6.08, -7.27, 54.43], [-3.5, -0.87, 53.65], [-3.31, -7.16, 53.4], [-7.14, -2.01, 52.27], [-3.66, 2.16, 52.13], [-7.67, -5.87, 50.94], [-3.95, -1.45, 49.94], [-4.73, 0.93, 48.75], [-7.69, -2.71, 48.58], [-5.06, -2.75, 47.47], [-4.89, -9.06, 47.22], [-5.49, -0.03, 46.42], [-8.55, -3.74, 46.17], [-5.92, -3.78, 45.07], [-2.42, 0.4, 44.88], [-6.43, -7.63, 43.7], [-5.94, -0.61, 42.7], [-6.73, 1.77, 41.5], [-6.46, -4.47, 41.33], [-7.06, -1.91, 40.23], [-3.65, 2.18, 39.97], [-4.26, -1.79, 39.18], [-7.31, -5.5, 38.93], [-7.92, -2.94, 37.82], [-4.42, 1.24, 37.64], [-5.2, 3.61, 36.45], [-4.71, -2.37, 35.46], [-5.5, -0.04, 34.19], [-8.5, -3.66, 34.11], [-5.84, -3.72, 32.98], [-2.51, 0.35, 32.78], [-6.32, -1.08, 31.93], [-6.14, -7.24, 31.83], [-6.75, -4.76, 30.58], [-3.33, -0.53, 30.45], [-3.95, 1.98, 29.56], [-1.98, -2.29, 57.19], [-2.77, 0.04, 55.99], [-2.45, -6.16, 55.83], [-3.07, -3.6, 54.69], [-9.31, -4.67, 54.43], [-6.73, 1.73, 53.65], [-6.54, -4.56, 53.4], [-3.9, -4.61, 52.27], [-0.42, -0.44, 52.13], [-4.43, -8.47, 50.94], [-7.18, 1.16, 49.94], [-1.5, -1.68, 48.75], [-4.46, -5.31, 48.58], [-1.83, -5.35, 47.47], [-8.12, -6.46, 47.22], [-2.26, -2.63, 46.42], [-5.32, -6.34, 46.17], [-2.69, -6.38, 45.07], [-5.65, 3.0, 44.88], [-3.2, -10.23, 43.7], [-2.71, -3.21, 42.7], [-3.5, -0.84, 41.5], [-3.23, -7.07, 41.33], [-3.83, -4.51, 40.23], [-0.42, -0.42, 39.97], [-7.49, 0.81, 39.18], [-4.08, -8.1, 38.93], [-4.69, -5.54, 37.82], [-1.19, -1.36, 37.64], [-1.96, 1.01, 36.45], [-7.94, 0.23, 35.46], [-2.29, -2.64, 34.22], [-5.16, -6.19, 34.26], [-2.67, -6.29, 33.01], [-5.69, 3.01, 32.89], [-3.09, -3.62, 31.9], [-9.33, -4.66, 31.77], [-3.56, -7.35, 30.57], [-6.49, 2.01, 30.59], [-0.87, -0.98, 29.32]], "relaxed_positions_A": [[-4.86, -5.38, 7.13], [-4.85, -1.99, 6.81], [-3.23, -2.59, 7.61], [-3.24, -4.56, 7.74], [-3.23, -5.21, 9.64], [-3.23, -1.97, 9.57], [-4.85, -2.58, 10.49], [-4.85, -4.56, 10.52], [-4.85, -5.2, 12.37], [-4.85, -1.97, 12.37], [-3.23, -2.6, 13.3], [-3.23, -4.57, 13.3], [-3.23, -5.2, 15.17], [-3.23, -1.97, 15.17], [-4.85, -2.6, 16.1], [-4.85, -4.57, 16.1], [-4.85, -5.2, 17.97], [-4.85, -1.97, 17.97], [-3.23, -2.6, 18.9], [-3.23, -4.57, 18.9], [-3.23, -5.2, 20.77], [-3.23, -1.97, 20.77], [-4.85, -2.6, 21.7], [-4.85, -4.57, 21.7], [-4.85, -5.17, 23.59], [-4.83, -1.98, 23.58], [-6.46, -2.61, 24.45], [-6.47, -4.57, 24.52], [-3.22, -5.14, 26.5], [-3.19, -1.99, 26.37], [-4.84, -2.74, 26.97], [-4.87, -4.56, 27.31], [-4.86, -0.17, 7.13], [-4.85, 3.22, 6.81], [-6.47, -7.8, 7.61], [-3.24, 0.64, 7.74], [-3.23, -0.01, 9.64], [-6.47, -7.17, 9.57], [-4.85, 2.62, 10.49], [-4.85, 0.64, 10.52], [-4.85, 0.0, 12.37], [-4.85, 3.23, 12.37], [-6.46, -7.8, 13.3], [-3.23, 0.63, 13.3], [-3.23, 0.0, 15.17], [-6.46, -7.18, 15.17], [-4.85, 2.6, 16.1], [-4.85, 0.63, 16.1], [-4.85, 0.0, 17.97], [-4.85, 3.23, 17.97], [-6.46, -7.8, 18.9], [-3.23, 0.63, 18.9], [-3.23, 0.0, 20.77], [-6.46, -7.18, 20.77], [-4.85, 2.6, 21.7], [-4.85, 0.63, 21.7], [-4.85, -0.0, 23.58], [-4.86, 3.24, 23.55], [-6.48, 2.56, 24.43], [-6.48, 0.6, 24.47], [-3.22, -0.03, 26.36], [-6.46, -7.16, 26.3], [-4.85, 2.41, 26.94], [-4.86, 0.53, 27.12], [-8.09, -0.17, 7.13], [-1.62, -1.99, 6.81], [-6.47, 2.61, 7.61], [-6.47, 0.64, 7.74], [-6.47, -0.01, 9.64], [-6.47, 3.23, 9.57], [-1.62, -2.58, 10.49], [-1.62, -4.56, 10.52], [-1.62, -5.2, 12.37], [-1.62, -1.97, 12.37], [-6.46, 2.6, 13.3], [-6.46, 0.63, 13.3], [-6.46, 0.0, 15.17], [-6.46, 3.23, 15.17], [-1.62, -2.6, 16.1], [-1.62, -4.57, 16.1], [-1.62, -5.2, 17.97], [-1.62, -1.97, 17.97], [-6.46, 2.6, 18.9], [-6.46, 0.63, 18.9], [-6.46, 0.0, 20.77], [-6.46, 3.23, 20.77], [-1.62, -2.6, 21.7], [-1.62, -4.57, 21.7], [-1.64, -5.19, 23.57], [-1.62, -1.96, 23.55], [-3.2, -2.63, 24.48], [-3.24, -4.59, 24.53], [-6.55, 0.01, 26.41], [-6.45, 3.22, 26.28], [-1.58, -2.66, 27.27], [-1.62, -4.53, 27.32], [-1.62, -0.17, 7.13], [-4.85, -7.19, 6.81], [-3.23, -7.8, 7.61], [-3.24, -9.76, 7.74], [-6.47, 5.19, 9.64], [-3.23, -7.17, 9.57], [-4.85, -7.78, 10.49], [-1.62, 0.64, 10.52], [-1.62, 0.0, 12.37], [-4.85, -7.18, 12.37], [-3.23, -7.8, 13.3], [-3.23, -9.78, 13.3], [-3.23, -10.4, 15.17], [-3.23, -7.18, 15.17], [-4.85, -7.8, 16.1], [-1.62, 0.63, 16.1], [-1.62, 0.0, 17.97], [-4.85, -7.18, 17.97], [-3.23, -7.8, 18.9], [-3.23, -9.78, 18.9], [-3.23, -10.4, 20.77], [-3.23, -7.18, 20.77], [-4.85, -7.8, 21.7], [-1.62, 0.63, 21.7], [-1.6, 0.01, 23.57], [-4.84, -7.15, 23.55], [-3.23, 2.6, 24.41], [-3.22, 0.64, 24.46], [-9.67, -5.22, 26.36], [-3.22, -7.13, 26.37], [-4.85, -7.91, 26.99], [-1.61, 0.64, 27.21], [-8.09, -5.38, 7.13], [-8.08, -1.99, 6.81], [-6.47, -2.59, 7.61], [-6.47, -4.56, 7.74], [-6.47, -5.21, 9.64], [-6.47, -1.97, 9.57], [-8.08, -2.58, 10.49], [-8.08, -4.56, 10.52], [-8.08, -5.2, 12.37], [-8.08, -1.97, 12.37], [-6.46, -2.6, 13.3], [-6.46, -4.57, 13.3], [-6.46, -5.2, 15.17], [-6.46, -1.97, 15.17], [-8.08, -2.6, 16.1], [-8.08, -4.57, 16.1], [-8.08, -5.2, 17.97], [-8.08, -1.97, 17.97], [-6.46, -2.6, 18.9], [-6.46, -4.57, 18.9], [-6.46, -5.2, 20.77], [-6.46, -1.97, 20.77], [-8.08, -2.6, 21.7], [-8.08, -4.57, 21.7], [-8.07, -5.18, 23.58], [-8.08, -1.97, 23.56], [-3.23, -7.78, 24.46], [-3.23, -9.75, 24.49], [-6.47, -5.19, 26.47], [-6.5, -1.98, 26.37], [-8.1, -2.79, 27.02], [-8.11, -4.62, 27.3], [-5.22, 0.32, 57.2], [-6.0, 2.65, 56.0], [-5.69, -3.55, 55.84], [-6.3, -1.0, 54.7], [-6.08, -7.26, 54.45], [-3.5, -0.87, 53.66], [-3.31, -7.16, 53.41], [-7.14, -2.0, 52.29], [-3.66, 2.17, 52.14], [-7.67, -5.87, 50.96], [-3.95, -1.44, 49.96], [-4.73, 0.93, 48.76], [-7.7, -2.7, 48.59], [-5.07, -2.74, 47.49], [-4.89, -9.06, 47.23], [-5.5, -0.03, 46.43], [-8.55, -3.73, 46.18], [-5.92, -3.77, 45.08], [-2.43, 0.41, 44.9], [-6.44, -7.63, 43.71], [-5.95, -0.6, 42.71], [-6.73, 1.77, 41.52], [-6.46, -4.47, 41.35], [-7.06, -1.9, 40.24], [-3.66, 2.19, 39.99], [-4.26, -1.79, 39.19], [-7.32, -5.5, 38.94], [-7.92, -2.93, 37.83], [-4.42, 1.25, 37.65], [-5.2, 3.62, 36.47], [-4.71, -2.36, 35.47], [-5.49, -0.01, 34.19], [-8.49, -3.65, 34.13], [-5.82, -3.7, 33.01], [-2.49, 0.36, 32.83], [-6.32, -1.05, 31.93], [-6.14, -7.25, 31.86], [-6.75, -4.76, 30.61], [-3.32, -0.58, 30.53], [-3.94, 1.97, 29.55], [-1.99, -2.28, 57.2], [-2.77, 0.04, 56.0], [-2.45, -6.15, 55.84], [-3.07, -3.6, 54.7], [-9.31, -4.66, 54.45], [-6.73, 1.73, 53.66], [-6.54, -4.56, 53.41], [-3.91, -4.6, 52.29], [-0.43, -0.43, 52.14], [-4.44, -8.47, 50.96], [-7.18, 1.16, 49.96], [-1.5, -1.67, 48.76], [-4.46, -5.31, 48.59], [-1.83, -5.34, 47.49], [-8.12, -6.46, 47.23], [-2.26, -2.63, 46.43], [-5.32, -6.34, 46.18], [-2.69, -6.37, 45.08], [-5.66, 3.01, 44.9], [-3.2, -10.23, 43.71], [-2.72, -3.2, 42.71], [-3.5, -0.83, 41.52], [-3.23, -7.07, 41.35], [-3.83, -4.51, 40.24], [-0.43, -0.41, 39.99], [-7.49, 0.81, 39.19], [-4.09, -8.1, 38.94], [-4.69, -5.53, 37.83], [-1.19, -1.36, 37.65], [-1.97, 1.02, 36.47], [-7.95, 0.24, 35.47], [-2.29, -2.61, 34.25], [-5.16, -6.17, 34.28], [-2.67, -6.26, 33.07], [-5.69, 3.02, 32.92], [-3.1, -3.6, 31.92], [-9.32, -4.65, 31.79], [-3.56, -7.35, 30.61], [-6.48, 2.03, 30.64], [-0.89, -0.96, 29.32]], "largest_force_eV_per_A": 0.048}, "run_times": ["structure search with the learned potential PET-MAD and D3 (240 atoms): 397 s on 16 vCPUs (Intel Xeon).", "r²SCAN+rVV10 potentials and edges of a bulk crystal in our DFT code, 2 runs (4 to 10 atoms): 4 to 6 s each on 16 vCPUs (AMD EPYC).", "HSE06 band edges of a bulk crystal in our DFT code, 2 runs (4 to 10 atoms): 13 to 19 s each on 16 vCPUs (AMD EPYC, Intel Xeon).", "r²SCAN+rVV10 relaxation of a slab in our DFT code, 3 runs (80 to 240 atoms): 81 to 662 s each on 16 vCPUs (AMD EPYC).", "r²SCAN+rVV10 single point of a slab in our DFT code, 3 runs (80 to 240 atoms): 52 to 812 s each on 16 vCPUs (AMD EPYC, Intel Xeon)."]}